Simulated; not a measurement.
{"material": "amorphous Sb₂₁Si₅Se₇₄", "family": "chalcogenide glasses", "design": {"Ge": 0, "As": 0, "Sb": 21, "Si": 5, "Ga": 0, "chalcogens": {"Se": 100}}, "nominal_atomic_percent": {"Sb": 21, "Si": 5, "Se": 74.0}, "method": "One small cell of this glass. Two learned potentials were used, both NEPs fitted to r²SCAN-D3. The second is the first, fitted further with 1,739 structures of Sb with S, Se or Te. The second quenched this cell from the melt, at the density of its own larger glasses. The first's quench, which is also among the runs, only gave the glass's own record its density. r²SCAN-D3 in the DFT code relaxed the atoms without spin, with the volume held, and HSE06 was run on the result. A gap lies between a cell's highest filled and lowest empty levels at Γ. The gap without tail states leaves about four orbitals per hundred atoms out of each band. The formation energy is from the elements' crystals, with no correction. The quench is many orders of magnitude faster than any real melt's, and the glass has no hydrogen or pores, so a deposited film may be denser or lighter. This composition may crystallise or unmix when it is really melted. The potentials' structures are approximate, which can leave the gaps a little too narrow, and the second's haven't been compared with measurements. No glass with Sb and without Ge was compared with measurements.", "check_against_measurements": "None of these values has been checked against measurements.", "atoms_in_the_cell": {"Sb": 16, "Se": 58, "Si": 4}, "shows_crystalline_order": false, "formation_energy_ev_per_atom": -0.129, "r2scan_gap_ev": null, "r2scan_gap_without_tail_states_ev": 1.621, "hse06_gap_ev": null, "hse06_gap_without_tail_states_ev": 2.131, "relaxation": {"converged": true, "largest_force_left_ev_per_angstrom": 0.035}, "structure_from_the_learned_potential": {"cubic_cell_side_angstrom": 13.433, "positions_angstrom": {"Sb": [[3.157, 1.494, 4.022], [4.005, 3.374, 9.617], [6.767, 6.442, 2.754], [10.426, 0.561, 10.263], [11.747, 2.505, 6.693], [10.354, 4.175, 13.038], [11.69, 11.746, 6.922], [7.815, 9.097, 5.513], [6.912, 0.334, 11.226], [0.642, 3.422, 1.204], [12.249, 7.033, 12.11], [9.931, 9.443, 0.626], [1.447, 0.676, 7.744], [11.952, 12.412, 2.096], [1.173, 9.892, 8.674], [11.864, 7.77, 6.579]], "Se": [[2.947, 11.46, 1.068], [3.005, 10.109, 4.427], [2.989, 13.04, 10.628], [4.718, 6.933, 5.364], [13.157, 2.507, 8.856], [9.893, 0.595, 7.71], [11.489, 10.635, 12.229], [4.775, 10.905, 13.104], [1.303, 8.202, 1.163], [13.246, 11.657, 13.39], [6.326, 6.281, 8.335], [4.242, 11.539, 3.032], [1.27, 6.527, 12.96], [6.032, 0.641, 8.746], [1.977, 9.47, 11.198], [13.321, 0.007, 5.717], [1.721, 6.948, 3.113], [7.474, 1.424, 4.427], [5.087, 8.218, 1.899], [0.794, 1.506, 2.95], [6.453, 0.865, 2.366], [13.252, 9.823, 5.745], [5.785, 4.059, 7.814], [3.383, 12.289, 6.92], [11.301, 6.22, 0.974], [11.838, 2.256, 0.543], [3.781, 1.323, 0.292], [8.717, 12.029, 10.577], [3.832, 3.873, 3.121], [9.9, 3.778, 4.211], [2.648, 2.572, 6.332], [11.306, 10.003, 2.734], [6.914, 2.908, 1.252], [8.559, 2.318, 10.874], [13.026, 11.956, 9.193], [8.238, 11.429, 0.882], [6.935, 8.236, 12.656], [5.716, 3.923, 11.499], [2.684, 5.606, 9.917], [7.999, 6.078, 9.994], [11.844, 4.741, 10.98], [5.238, 10.469, 9.513], [8.943, 4.982, 6.001], [13.41, 4.396, 5.497], [8.74, 11.456, 4.708], [9.631, 8.86, 7.374], [4.211, 4.946, 13.017], [1.856, 2.158, 12.648], [3.279, 7.832, 7.041], [9.73, 13.228, 0.944], [7.577, 6.199, 0.229], [12.681, 8.155, 9.043], [8.183, 8.306, 10.643], [11.907, 4.983, 3.803], [7.066, 12.848, 5.553], [8.833, 7.873, 3.466], [2.088, 5.924, 7.648], [10.411, 4.55, 7.781]], "Si": [[3.681, 10.911, 11.105], [4.643, 3.279, 1.075], [4.401, 12.496, 8.902], [3.694, 8.057, 3.649]]}}, "structure_relaxed_by_dft": {"cubic_cell_side_angstrom": 13.433, "positions_angstrom": {"Sb": [[2.861, 1.668, 3.852], [3.983, 3.754, 9.744], [7.051, 6.389, 2.947], [10.299, 13.431, 10.121], [11.009, 1.999, 6.664], [10.949, 4.635, 12.59], [11.393, 11.403, 6.37], [7.801, 9.369, 5.535], [6.91, 0.356, 11.158], [0.61, 3.647, 1.054], [13.298, 7.217, 12.326], [9.888, 9.495, 0.672], [0.771, 0.435, 7.71], [11.72, 12.855, 1.563], [0.876, 9.53, 8.226], [11.428, 7.513, 6.71]], "Se": [[2.756, 11.271, 0.93], [3.492, 10.119, 4.54], [2.706, 13.146, 10.461], [5.177, 6.753, 5.394], [12.318, 2.197, 8.843], [9.599, 13.392, 7.563], [11.472, 10.279, 12.153], [4.497, 10.681, 12.803], [1.009, 8.325, 2.294], [12.955, 11.972, 12.909], [6.78, 6.404, 8.583], [4.111, 11.628, 2.804], [2.023, 7.541, 0.335], [5.867, 0.983, 8.817], [1.611, 9.555, 10.816], [13.094, 13.244, 5.437], [2.041, 6.886, 3.823], [6.765, 1.345, 4.894], [5.35, 8.119, 1.975], [0.54, 1.749, 2.872], [6.471, 0.796, 2.548], [12.96, 9.194, 5.537], [5.731, 4.455, 7.916], [3.309, 12.922, 6.711], [11.733, 6.521, 0.835], [11.59, 2.725, 0.763], [3.686, 1.285, 0.761], [8.269, 11.77, 10.332], [3.89, 4.003, 3.233], [10.366, 4.086, 3.865], [1.86, 2.725, 6.304], [11.324, 10.537, 2.563], [7.033, 2.764, 1.402], [8.799, 2.079, 10.683], [12.622, 11.518, 8.712], [8.114, 11.378, 0.748], [7.194, 7.419, 12.54], [5.809, 3.911, 11.569], [3.144, 6.218, 10.24], [8.866, 5.752, 9.639], [13.345, 4.663, 11.552], [4.983, 10.732, 9.289], [9.051, 5.024, 5.555], [0.113, 4.419, 6.149], [8.489, 11.64, 4.509], [9.502, 9.152, 7.506], [4.467, 4.95, 13.225], [1.971, 2.141, 12.812], [4.304, 8.055, 7.189], [9.424, 13.274, 0.362], [8.028, 5.766, 0.598], [12.59, 7.749, 9.028], [8.93, 7.685, 10.995], [12.574, 5.04, 4.116], [6.418, 12.573, 5.42], [9.003, 7.977, 3.707], [2.538, 6.756, 8.049], [8.888, 3.414, 7.322]], "Si": [[3.347, 10.971, 10.857], [4.779, 3.267, 1.285], [4.225, 12.863, 8.736], [4.033, 8.014, 3.83]]}}, "notes_on_the_results": {"why_null": "Values of r2scan_gap_ev and hse06_gap_ev that aren't known to be sound are left out."}, "run_times": ["the first learned potential's quench at 0.5 K/ps in LAMMPS, 4 melts to a run, 4 runs (400 atoms): 4,707 to 5,686 s each on 4 vCPUs (AMD EPYC).", "the second learned potential's quench at 0.5 K/ps in LAMMPS, 16 melts to a run: 4,689 s on 16 vCPUs (Intel Xeon).", "the second learned potential's quench of small cells in LAMMPS, 6 cells to a run: 188 s on 8 vCPUs (AMD EPYC).", "r²SCAN-D3 relaxation of the atoms in the DFT code, 6 cells to a run: 624 s on 16 vCPUs (Intel Xeon).", "HSE06 single point, 6 cells to a run: 381 s on 16 vCPUs (Intel Xeon).", "r²SCAN-D3 single point, 6 cells to a run: 61 s on 16 vCPUs (Intel Xeon)."]}